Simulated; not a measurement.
{"material": "amorphous Si₇₀Mg₃₀ oxynitride with 24% N", "family": "silicate, aluminate and oxynitride glasses", "design": {"Al": 0, "Mg": 30, "Sr": 0, "La": 0, "Y": 0, "Sc": 0, "Ta": 0, "Ti": 0, "nitrogen": 24}, "nominal_atomic_percent": {"Si": 27.8, "Mg": 11.91, "O": 45.82, "N": 14.47}, "method": "One small cell of this glass, which a learned potential quenched from the melt. r²SCAN in the DFT code relaxed the atoms without spin, in a cell whose volume the potential had set, and HSE06 was run on the result. A gap lies between a cell's highest filled and lowest empty levels at Γ, so tail and defect states count. The formation energy is from the elements' crystals and O₂ and N₂ molecules, with no correction. The quench is many orders of magnitude faster than any real melt's, and the glass has no hydrogen or pores, so a deposited film may be denser or lighter. This composition may crystallise, unmix or lose nitrogen when it is really melted.", "check_against_measurements": "None of these values has been checked against measurements.", "atoms_in_the_cell": {"Mg": 10, "N": 12, "O": 38, "Si": 23}, "shows_crystalline_order": false, "formation_energy_ev_per_atom": -2.415, "r2scan_gap_ev": 3.648, "hse06_gap_ev": 4.585, "relaxation": {"converged": true, "steps": 5, "energy_change_ev": -0.087, "largest_force_left_ev_per_angstrom": 0.042}, "structure_from_the_learned_potential": {"cubic_cell_side_angstrom": 10.152, "positions_angstrom": {"Mg": [[5.65, 3.769, 3.184], [3.407, 5.063, 9.753], [3.802, 4.404, 5.875], [5.848, 1.559, 5.494], [9.272, 6.028, 5.901], [3.904, 6.72, 4.629], [0.764, 1.355, 2.891], [3.338, 1.736, 0.667], [8.645, 8.777, 4.02], [1.088, 8.541, 5.345]], "N": [[6.329, 7.381, 2.436], [9.408, 4.043, 0.701], [4.733, 9.128, 7.851], [6.935, 9.973, 6.389], [0.893, 5.924, 2.49], [0.906, 2.476, 8.762], [7.511, 9.905, 2.759], [8.239, 5.561, 7.679], [10.021, 6.774, 9.914], [2.771, 8.183, 3.774], [9.21, 1.91, 3.741], [3.853, 3.015, 9.195]], "O": [[4.83, 5.838, 0.606], [7.677, 2.157, 1.493], [6.554, 2.155, 3.818], [5.554, 5.475, 4.232], [2.709, 5.243, 4.351], [1.764, 3.133, 3.473], [4.76, 9.682, 2.554], [9.406, 8.974, 5.835], [3.706, 0.058, 9.759], [8.041, 6.854, 4.533], [6.595, 3.626, 9.834], [0.046, 2.28, 6.204], [0.313, 8.578, 3.329], [4.229, 2.787, 4.808], [8.328, 8.202, 8.171], [9.259, 0.443, 7.881], [7.378, 6.551, 10.134], [2.516, 3.657, 6.973], [1.879, 7.924, 1.115], [4.497, 9.988, 5.191], [8.013, 3.668, 5.732], [6.965, 4.769, 1.86], [1.335, 1.954, 1.131], [6.077, 9.224, 0.375], [2.722, 0.984, 7.515], [0.959, 6.703, 6.336], [2.722, 0.833, 3.545], [3.678, 6.258, 6.571], [5.942, 1.247, 8.987], [1.581, 9.117, 9.007], [6.056, 3.467, 7.395], [8.496, 2.873, 8.174], [1.581, 4.536, 0.305], [2.348, 6.699, 8.804], [4.098, 2.763, 2.213], [5.639, 7.767, 5.221], [2.484, 8.603, 6.834], [10.127, 4.469, 4.651]], "Si": [[8.424, 9.44, 7.057], [5.537, 2.827, 8.879], [3.272, 2.436, 3.559], [1.337, 4.75, 3.725], [7.687, 4.01, 7.336], [2.966, 9.645, 8.155], [6.281, 6.19, 1.137], [9.774, 1.961, 7.749], [9.352, 2.996, 5.012], [0.678, 3.089, 0.173], [7.723, 3.634, 0.871], [6.225, 9.098, 2.026], [8.46, 6.735, 8.912], [3.696, 9.61, 3.767], [0.267, 5.474, 0.888], [2.544, 2.54, 8.059], [2.352, 6.945, 7.132], [1.49, 7.648, 2.685], [1.338, 7.709, 9.744], [5.284, 9.927, 9.29], [5.504, 9.102, 6.269], [7.745, 1.427, 2.987], [6.504, 6.801, 4.092]]}}, "structure_relaxed_by_dft": {"cubic_cell_side_angstrom": 10.152, "positions_angstrom": {"Mg": [[5.645, 3.776, 3.186], [3.426, 5.084, 9.76], [3.777, 4.402, 5.867], [5.86, 1.558, 5.491], [9.26, 6.021, 5.909], [3.899, 6.732, 4.659], [0.764, 1.371, 2.882], [3.329, 1.738, 0.668], [8.65, 8.744, 3.989], [1.076, 8.547, 5.357]], "N": [[6.326, 7.397, 2.446], [9.404, 4.044, 0.679], [4.726, 9.128, 7.856], [6.946, 9.975, 6.391], [0.894, 5.93, 2.501], [0.918, 2.476, 8.759], [7.512, 9.919, 2.783], [8.251, 5.537, 7.695], [10.016, 6.77, 9.915], [2.778, 8.185, 3.78], [9.202, 1.909, 3.742], [3.848, 3.021, 9.183]], "O": [[4.82, 5.857, 0.647], [7.658, 2.169, 1.494], [6.553, 2.173, 3.818], [5.537, 5.484, 4.234], [2.708, 5.249, 4.354], [1.769, 3.134, 3.456], [4.772, 9.701, 2.555], [9.4, 8.981, 5.812], [3.698, 0.067, 9.758], [8.028, 6.853, 4.545], [6.59, 3.638, 9.829], [0.036, 2.252, 6.209], [0.327, 8.586, 3.305], [4.233, 2.802, 4.798], [8.336, 8.18, 8.152], [9.293, 0.415, 7.884], [7.352, 6.562, 10.12], [2.49, 3.632, 6.934], [1.898, 7.907, 1.103], [4.512, 10.001, 5.197], [8.041, 3.684, 5.741], [6.973, 4.778, 1.862], [1.326, 1.963, 1.123], [6.084, 9.234, 0.376], [2.744, 0.98, 7.506], [0.953, 6.699, 6.322], [2.726, 0.834, 3.553], [3.666, 6.236, 6.588], [5.933, 1.239, 8.997], [1.567, 9.136, 9.013], [6.065, 3.422, 7.386], [8.493, 2.832, 8.165], [1.582, 4.543, 0.317], [2.33, 6.707, 8.798], [4.099, 2.742, 2.211], [5.616, 7.778, 5.223], [2.472, 8.594, 6.838], [0.001, 4.457, 4.659]], "Si": [[8.44, 9.434, 7.053], [5.538, 2.814, 8.88], [3.277, 2.437, 3.558], [1.346, 4.745, 3.729], [7.698, 3.994, 7.348], [2.977, 9.635, 8.156], [6.278, 6.207, 1.15], [9.785, 1.94, 7.756], [9.364, 2.988, 5.013], [0.684, 3.101, 0.162], [7.713, 3.642, 0.871], [6.245, 9.111, 2.028], [8.448, 6.725, 8.909], [3.71, 9.609, 3.767], [0.263, 5.479, 0.893], [2.548, 2.532, 8.041], [2.34, 6.938, 7.126], [1.502, 7.655, 2.675], [1.326, 7.723, 9.736], [5.267, 9.926, 9.302], [5.515, 9.11, 6.279], [7.737, 1.437, 2.988], [6.487, 6.811, 4.11]]}}, "run_times": ["a learned potential's quench at 7 K/ps in LAMMPS, 4 melts to a run, 4 runs (400 to 401 atoms): 3,990 to 4,203 s each on 4 vCPUs (AMD EPYC).", "a learned potential's quench of 6 small cells in LAMMPS (83 atoms): 349 s on 4 vCPUs (AMD EPYC).", "r²SCAN relaxation, 6 runs (81 to 83 atoms): 27 to 75 s each on 16 vCPUs (Intel Xeon).", "r²SCAN single point, 6 runs (81 to 83 atoms): 7 to 14 s each on 16 vCPUs (Intel Xeon).", "HSE06 single point, 6 runs (81 to 83 atoms): 15 to 47 s each on 16 vCPUs (Intel Xeon)."]}